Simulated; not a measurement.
{"series": "Adsorption of MoF6 on hydroxylated crystalline oxides, beyond DFT", "what_changes": "the oxide", "about": "These values are gathered from the members' own records, and the series may have further members that aren't given here. A pair of members is compared in the methods that have both. The methods disagree on it if two put it in opposite orders, each by more than any stated margin, and it's otherwise too close to tell if one is within that margin. Signs are counted likewise. A percentage is null where the mean size is within the margin. Agreement between methods doesn't show that they're right.", "quantities": [{"quantity": "adsorption energy, in eV", "methods_and_checks": ["Plane-wave PAW DFT, with one adsorbate in a periodic slab's cell. A learned potential proposed the poses, r²SCAN+rVV10 relaxed the best, and the other functionals took its lowest structure, which they relaxed again on metals and left as it was elsewhere, so another form may be lower in them. Each value is for the lowest structure found in which the adsorbate stays whole, counted from the clean slab and the free adsorbate, and is negative for binding. A member that reacted in every start, or in effect in its lowest structure, is missing. Reactions weren't searched for and no barrier was calculated, so a member with no remark on a lower product may be only metastable too. Members can also differ in their cell, as each one's coverage shows, and unlike surfaces in their slab's thickness and in how fully they're ended. The methods beyond DFT are single points on r²SCAN+rVV10's structures. The RPA takes the whole slab and PBEsol's orbitals, and rSE adds renormalised single excitations. A CCSD(T)-corrected value is RPA+rSE's on the slab, or failing that r²SCAN+rVV10's, plus CCSD(T)'s difference from it on a capped cluster."], "members": [{"member": "hydroxylated α-Al₂O₃(0001), with 15.3 bridging OH per nm²", "note": "0.7 per nm²; Mo bonded to the surface's O at 1.81 Å, hydrogen-bonded, with 1 Al–O and 1 O–H bonds of the slab opened; in r²SCAN+rVV10 its class is unchecked against measurements; in RPA+rSE its class is unchecked against measurements", "RPA+rSE": -1.2, "RPA": -1.15, "r²SCAN+rVV10": -1.47, "rev-vdW-DF2": -1.24, "RPBE-D3": -0.94, "HSE06-D3": -1.39, "ωB97M-V": -1.36}, {"member": "hydroxylated anatase TiO₂(001), with 4.7 terminal OH per nm²", "note": "0.8 per nm²; Mo bonded to the surface's O at 1.87 Å, hydrogen-bonded; the search also met a lower product of a reaction, at -2.22 eV in r²SCAN+rVV10; in r²SCAN+rVV10 its class is unchecked against measurements; in RPA+rSE its class is unchecked against measurements", "RPA+rSE": -1.44, "RPA": -1.17, "r²SCAN+rVV10": -1.32, "rev-vdW-DF2": -0.78, "RPBE-D3": -0.44, "HSE06-D3": -1.12, "ωB97M-V": -1.29}, {"member": "hydroxylated monoclinic HfO₂(-111), with 2.3 terminal OH and 2.3 bridging OH per nm²", "note": "0.8 per nm²; Mo bonded to the surface's O at 1.95 Å, hydrogen-bonded, with 1 Mo–F bond much stretched; in r²SCAN+rVV10 its class is unchecked against measurements; its own record has a doubt; in RPA+rSE its class is unchecked against measurements", "RPA+rSE": -2.44, "RPA": -2.47, "r²SCAN+rVV10": -2.8, "rev-vdW-DF2": -2.04, "RPBE-D3": -1.39, "HSE06-D3": -2.52, "ωB97M-V": -2.71}], "agreement": {"margin": 0.05, "all methods": {"on_each_member's_sign": {"agree": 3, "disagree": 0}, "on_each_pair's_order": {"agree": 2, "disagree": 1}}, "RPA against RPA+rSE": {"on_each_member's_sign": {"agree": 3, "disagree": 0}, "on_each_pair's_order": {"agree": 2, "disagree": 0, "too_close_to_tell": 1}, "mean_difference": 0.0967, "mean_absolute_difference_as_percent_of_the_mean_size": 6.9, "mean_absolute_difference_in_changes_between_members_as_percent_of_their_mean_size": 24.2}, "r²SCAN+rVV10 against RPA+rSE": {"on_each_member's_sign": {"agree": 3, "disagree": 0}, "on_each_pair's_order": {"agree": 2, "disagree": 1}, "mean_difference": -0.17, "mean_absolute_difference_as_percent_of_the_mean_size": 14.8, "mean_absolute_difference_in_changes_between_members_as_percent_of_their_mean_size": 38.7}, "rev-vdW-DF2 against RPA+rSE": {"on_each_member's_sign": {"agree": 3, "disagree": 0}, "on_each_pair's_order": {"agree": 2, "disagree": 1}, "mean_difference": 0.34, "mean_absolute_difference_as_percent_of_the_mean_size": 21.7, "mean_absolute_difference_in_changes_between_members_as_percent_of_their_mean_size": 56.5}, "RPBE-D3 against RPA+rSE": {"on_each_member's_sign": {"agree": 3, "disagree": 0}, "on_each_pair's_order": {"agree": 2, "disagree": 1}, "mean_difference": 0.77, "mean_absolute_difference_as_percent_of_the_mean_size": 45.5, "mean_absolute_difference_in_changes_between_members_as_percent_of_their_mean_size": 63.7}, "HSE06-D3 against RPA+rSE": {"on_each_member's_sign": {"agree": 3, "disagree": 0}, "on_each_pair's_order": {"agree": 2, "disagree": 1}, "mean_difference": 0.0167, "mean_absolute_difference_as_percent_of_the_mean_size": 11.6, "mean_absolute_difference_in_changes_between_members_as_percent_of_their_mean_size": 41.1}, "ωB97M-V against RPA+rSE": {"on_each_member's_sign": {"agree": 3, "disagree": 0}, "on_each_pair's_order": {"agree": 2, "disagree": 1}, "mean_difference": -0.0933, "mean_absolute_difference_as_percent_of_the_mean_size": 11.4, "mean_absolute_difference_in_changes_between_members_as_percent_of_their_mean_size": 33.9}}}]}